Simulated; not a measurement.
{"reaction": "SiBr4 + SiH2Cl2 → SiHCl2SiBr3 + HBr", "what": "Silylation in the gas: the SiHCl2 of SiH2Cl2 takes the place of Br on Si, and that leaves with its H.", "about": "One reaction of two uncharged molecules in the gas. The first is a precursor for atomic layer or chemical vapour deposition, a fragment of one or the product of its earlier exchanges, and the other a co-reactant, etchant, by-product or radical that it may meet. Such reactions run where doses overlap, and are only analogues of those on a surface. The reaction was listed by rule, so the same pair may react faster in another way, and its molecules may never have been made. Each is taken as a monomer, though some, such as BH3 and many of Al's, dimerise. Formulas show which atoms are joined, and no multiple bonds.", "method": {"program": "PySCF 2.15.1, in Gaussian basis sets with density fitting. Elements beyond Kr have scalar-relativistic core potentials, and lighter ones no relativity.", "search": "The learned potential OrbMol-v2 searched each molecule's shapes, conformers and spins. It sought the path from random guesses with the bonds half made, and by drawing the free molecules together, and followed each saddle down on both sides. Isomers of one complex are taken to interconvert freely.", "structures": "The lowest few forms of each molecule and the lowest path's saddles were relaxed in ωB97X-D3(BJ), in def2-TZVP with def2-SVP on C and H. So were that path's intermediates, and the reactants' complex and the deepest one where the potential binds them by over 34 kJ/mol, in one whole spin. That functional also gave the harmonic vibrations (by finite differences), the dipoles, the Mayer bond orders and the Hirshfeld charges, whose free atoms are spherical, spin-restricted Hartree–Fock ones.", "energies": "Single points on those structures in def2-TZVPD, with no counterpoise correction. ωB97M-V is the main method, and each molecule has the spin that is lowest in it. Open shells are unrestricted, and so is a singlet saddle, pair's complex or molecule with a partly filled d shell, where ωB97X-D3(BJ) finds that lower. Those states were tested for stability only in that functional, from which the others start. The d⁰ molecules of Cr, Ru and Os were tested too, unless a doubt says otherwise, but are taken as open shells only where all four functionals prefer that by 8 kJ/mol or more, since exact exchange favours it. Other singlet molecules are restricted and untested. r²SCAN has no exact exchange, and usually puts barriers too low. Spin–orbit coupling is left out, but for the levels of free O, OH and halogen atoms, which are from separate first-order PBE0 runs in our DFT code.", "CCSD(T)": "On restricted Hartree–Fock orbitals with a frozen core, in def2-TZVPP, plus MP2's change on going to def2-QZVPP. It isn't extrapolated to a complete basis. Transition metals' outer s and p shells, and the d shells of Ga to Br and In to I, are correlated in these valence bases with no counterpoise correction, which overbinds their saddles and complexes (by up to 26 kJ/mol, or 39%, in a few tests in MP2).", "thermal_terms": "Ideal gases at 1 bar, of rigid rotors with unscaled harmonic vibrations, each in one conformer. The entropy of modes under about 100 cm⁻¹ is damped by Grimme's formula. All the methods share these terms.", "rates": "Transition-state theory from the free reactants over each saddle, with Eckart's tunnelling. That is in series with their meeting, as hard spheres 5 Å across, and with the products' parting, by detailed balance with such a meeting (or for a single product, with its falling apart at kT/h). They're forward rates, in the limit of high pressure, with any complex in a steady state. An error of 10 kJ/mol changes one eightfold at 300 °C. The shared entropies' error can be tenfold too, and isn't in the spread."}, "known_errors": ["Against measurements on small molecules, ωB97M-V missed three of our five marks. Its reaction enthalpies are off by 7 kJ/mol on average (8%) in 27 cases with no transition metal, which passed, and by 20 (24%) in 14 with one, which missed. Its 16 rates of abstraction are off threefold on average, which passed. Its 12 other rates are off twentyfold, and their changes between like cases by 106%, which missed. The worst are its only two of transition metals: Ti(NMe2)4 with NH3 is ten million times too slow, for no known reason, and Fe(CO)4 with H2, which changes spin, 20,000 times too fast. Its 20 activation energies are off by 7 kJ/mol (42%), which missed. In that order CCSD(T), which lacks that Ti case, is off by 6%, 16%, elevenfold, eightfold and 21%. Four more cases have no calculated rate. Nearly all the rates are of silanes and germanes, and none is of Mo, W, Ru, Rh or Ir, nor of an exchange between centres, a silylation, an addition to an oxo or a transfer of O.", "In 47 random cases with a rate, most of them small, a separate search from other random starts gave one over ten times higher in 1 (2%), by 300,000 times, and over ten times lower in 2.", "DFT refines only the potential's lowest saddle for a stage, unless that fails. "], "molecules": {"SiBr4": {"spin": "singlet", "reacting_bonds": ["Si–Br 2.18 Å, order 1.26"], "charges_e": ["Si +0.25"], "dipole_D": 0.01, "symmetry_number": 12}, "SiH2Cl2": {"spin": "singlet", "reacting_bonds": ["H–Si 1.47 Å, order 0.94"], "dipole_D": 1.23, "symmetry_number": 2}, "SiHCl2SiBr3": {"spin": "singlet", "reacting_bonds": ["Si–Si 2.31 Å, order 0.90"], "charges_e": ["Si +0.18"], "dipole_D": 0.79, "symmetry_number": 1}, "HBr": {"spin": "singlet", "reacting_bonds": ["H–Br 1.42 Å, order 0.99"], "dipole_D": 0.95, "symmetry_number": 1}}, "reaction_enthalpy_at_298_K_kJ_mol": {"ωB97M-V": 80.9, "PW6B95-D3(BJ)": 74.0, "PBE0-D3(BJ)": 66.7, "r²SCAN-D4": 74.3, "CCSD(T)": 77.1, "range": "14.2 kJ/mol, 19% of their mean size", "signs": "agree"}, "of_which_zero_point_kJ_mol": -6.2, "reaction_entropy_at_298_K_J_mol_K": -1.1, "ωB97M-V_reaction_free_energy_at_1_bar_kJ_mol": {"100 °C": 82.1, "200 °C": 83.2, "300 °C": 84.4, "400 °C": 85.6}, "paths": [{"whole_spin": "singlet", "tries": 192, "path": "The lowest found. A lower one may exist.", "stages": [{"saddle_between": "the reactants' complex and the products' complex, by descents in DFT", "imaginary_mode_cm-1": "958i", "enthalpy_over_the_free_reactants_at_298_K_kJ_mol": {"ωB97M-V": 267.3, "PW6B95-D3(BJ)": 244.2, "PBE0-D3(BJ)": 231.7, "r²SCAN-D4": 236.6, "CCSD(T)": 268.7, "range": "37.0 kJ/mol, 15% of their mean size", "signs": "agree"}, "of_which_zero_point_kJ_mol": -5.1, "entropy_at_298_K_J_mol_K": -152.2, "parting": ["Si–Br 2.70 Å, order 0.56", "H–Si 1.78 Å, order 0.29"], "forming": ["Si–Si 2.62 Å, order 0.49", "H–Br 1.82 Å, order 0.30"], "other_bonds_between_the_two": ["Br–Si 3.55 Å, order 0.12", "Si–H 1.67 Å, order 0.32"], "charge_on_the_first_reactants_atoms_e": -0.13, "structure_Å": "Br 0.00 0.00 0.00; Si -2.43 -1.02 -0.55; Br -4.66 -1.25 -0.84; Br -1.77 -1.26 -2.61; Br -2.08 -2.53 0.98; Cl -2.15 2.65 1.26; Si -3.28 1.33 0.22; H -4.42 0.94 1.06; H -1.78 0.39 0.05; Cl -3.75 2.12 -1.57"}]}], "rates": {"°C": [100, 200, 300, 400], "log10_rate_constant_cm3_per_molecule_and_s": {"ωB97M-V": [-51.6, -43.7, -38.5, -34.9], "PW6B95-D3(BJ)": [-48.4, -41.2, -36.4, -33.1], "PBE0-D3(BJ)": [-46.6, -39.8, -35.3, -32.1], "r²SCAN-D4": [-47.3, -40.3, -35.7, -32.5], "CCSD(T)": [-51.8, -43.9, -38.7, -35.0], "range": [5.2, 4.1, 3.4, 2.9]}, "ωB97M-V_log10_chance_per_collision": [-42.0, -34.2, -29.0, -25.4], "ωB97M-V_limited_at_300_°C_by": "a saddle", "ωB97M-V_tunnelling_factor_at_the_highest_saddle": [1.9, 1.5, 1.3, 1.2]}, "run_times": ["search over shapes, conformers and spins, with the learned potential OrbMol-v2, 4 runs (2 to 8 atoms): 13 to 17 s each on 4 vCPUs (AMD EPYC, Intel Xeon).", "ωB97X-D3(BJ) relaxations and vibrations, and single points in four functionals, in PySCF, 2 runs (5 to 8 atoms): 312 to 1,060 s each on 8 vCPUs (AMD EPYC).", "ωB97X-D3(BJ) relaxations and vibrations, and single points in four functionals, in PySCF, 2 runs (2 to 5 atoms): 10 to 66 s each on 4 vCPUs (AMD EPYC).", "search for a reaction's path, with the learned potential OrbMol-v2, 2 runs (10 atoms): 179 to 354 s each on 16 vCPUs (AMD EPYC).", "ωB97X-D3(BJ) saddle search and vibrations, and single points in four functionals, in PySCF (10 atoms): 2,426 s on 16 vCPUs (AMD EPYC).", "CCSD(T) in a triple-zeta basis, and MP2 in that and a quadruple-zeta one, in PySCF (10 atoms): 3,709 s on 32 vCPUs (Intel Xeon).", "CCSD(T) in a triple-zeta basis, and MP2 in that and a quadruple-zeta one, in PySCF, 2 runs (5 to 8 atoms): 351 to 2,942 s each on 16 vCPUs (AMD EPYC).", "CCSD(T) in a triple-zeta basis, and MP2 in that and a quadruple-zeta one, in PySCF, 2 runs (2 to 5 atoms): 6 to 63 s each on 4 vCPUs (AMD EPYC)."]}